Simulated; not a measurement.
{"formula": "Nb32N3", "space_group": "P2/m", "property": "Bader charges", "method": {"name": "r²SCAN, with Bader's analysis of the density", "program": "our DFT code", "known_error": "In our tests on over 100 crystals, our DFT code's and VASP's mean charges of an element differed by 0.01 e in the median, and by about 0.3 e at most, in perchlorates, where our DFT code's match a calculation with all the electrons."}, "notes": ["Sites are numbered by element in the order of the structure's list, and are given only where an element's atoms differ by 0.05 e or more.", "A Bader charge is not an oxidation state: in a salt it's usually smaller, and in an alloy it also counts how the atoms share the space.", "Our own script averages the atoms' charges, and gives any maximum of the density on a bond between two like atoms of a non-metal or metalloid to those atoms.", "Electrons between the atoms, as in an electride, count as an atom's unless the density has a maximum there."], "values": {"mean_charges_e": {"Nb": 0.17, "N": -1.77}, "charges_of_unlike_sites_e": {"Nb1": -0.01, "Nb2": -0.02, "Nb3": -0.03, "Nb4": 0.27, "Nb5": 0.0, "Nb6": -0.04, "Nb7": 0.6, "Nb8": 0.63, "Nb9": 0.64, "Nb10": 0.04, "Nb11": 0.01, "Nb12": -0.01, "Nb13": 0.28, "Nb14": 0.3, "Nb15": 0.01, "Nb16": -0.02}, "mean_basin_volumes_Å3": {"Nb": 17.7, "N": 10.2}}, "structure": {"cell": {"a": 9.534, "b": 3.272, "c": 19.104, "beta": 90.78}, "sites": [["Nb", "2m", 0.1096, 0, 0.8117], ["Nb", "2m", 0.1196, 0, 0.3161], ["Nb", "2m", 0.1276, 0, 0.5645], ["Nb", "2m", 0.1563, 0, 0.0774], ["Nb", "2m", 0.372, 0, 0.9411], ["Nb", "2m", 0.3721, 0, 0.4442], ["Nb", "2m", 0.3788, 0, 0.6909], ["Nb", "2m", 0.3932, 0, 0.1955], ["Nb", "2n", 0.1097, 0.5, 0.9437], ["Nb", "2n", 0.1187, 0.5, 0.4418], ["Nb", "2n", 0.1196, 0.5, 0.6853], ["Nb", "2n", 0.1304, 0.5, 0.1937], ["Nb", "2n", 0.3393, 0.5, 0.8246], ["Nb", "2n", 0.3566, 0.5, 0.3278], ["Nb", "2n", 0.3724, 0.5, 0.5613], ["Nb", "2n", 0.3859, 0.5, 0.0639], ["N", "1a", 0, 0, 0], ["N", "2n", 0.4921, 0.5, 0.7487]], "relaxed_in": "r²SCAN", "starting_structure": "a guess, made by putting other elements into another crystal's structure, and relaxing or resizing it with learned potentials"}, "ground_state": {"method": "r²SCAN", "program": "our DFT code", "energy_above_hull_meV_per_atom": 25, "magnetic_order": "none"}, "run_times": {"this_property": ["Our DFT code, r²SCAN single point with Bader charges (35 atoms, 144 k-points): 2.0 min on 16 vCPUs (Intel Xeon)."]}}